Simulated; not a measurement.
{"formula": "Sc10Ge6C", "space_group": "P-31m", "property": "orbital make-up of the electronic states", "method": {"name": "r²SCAN, with Löwdin's projections of the states", "program": "our DFT code", "known_error": "In our tests on 61 crystals, our DFT code and VASP agreed within 0.05 eV on a centre and 1 point on a share nine times in ten, but another choice of orbitals often changes a share by 10 to 60% of itself, and typically moves a centre by 0.1 eV, or by 0.3 for an early metal's d and 0.7 for a metal's p."}, "notes": ["Our DFT code projects the states on free atoms' orbitals, made orthogonal by Löwdin's method, and our own script averages over energy, so counts and shares are approximate.", "A shell's centre is the mean energy of the middle 80% of its filled states, over all its element's atoms, and its marks are the means around their 10% and 90% points. Its count includes its share of the bonds, so a formally empty shell has one too.", "Energies are from the Fermi level, and states are counted down to −17 eV. A shell may have gaps between its marks, so its centre is a mean and needn't be a level. Weight in a distant band can pull a mark far out, and the centre too.", "Densities of states are of both spins, and are converged to about 5%, except beside narrow peaks and in dips. Those at the Fermi level are averaged over about 0.1 eV, so beside a steep edge they take in its tail.", "The rest of the states lies in shells that aren't named, such as most elements' outer s, or in no orbital, as between the atoms. Most metals' empty p shells aren't projected on, so their neighbours' counts and shares take in part of that weight.", "The d shell of Sc is wide enough to take in part of the neighbours' states, so its weight in the filled states and at the Fermi level can be too high."], "structure": {"cell": {"a": 7.945, "c": 5.927}, "sites": [["Sc", "2c", "1/3", "2/3", 0], ["Sc", "2d", "1/3", "2/3", 0.5], ["Sc", "6k", 0.232, 0, 0.2276], ["Ge", "6k", 0.3988, 0, 0.7515], ["C", "1a", 0, 0, 0]], "relaxed_in": "r²SCAN", "starting_structure": "a guess, made by putting other elements into another crystal's structure, and relaxing or resizing it with learned potentials"}, "values": {"filled_shells": {"Sc 3d": {"electrons_per_atom": 1.8, "centre_eV": -1.93, "lower_mark_eV": null, "upper_mark_eV": -0.4}, "Ge 4s": {"electrons_per_atom": 1.4, "centre_eV": -8.6, "lower_mark_eV": -9.5, "upper_mark_eV": -6.4}, "Ge 4p": {"electrons_per_atom": 3.4, "centre_eV": -2.41, "lower_mark_eV": -4.1, "upper_mark_eV": -1.0}, "C 2p": {"electrons_per_atom": 3.5, "centre_eV": -2.51, "lower_mark_eV": -3.9, "upper_mark_eV": -1.3}}, "states_at_the_fermi_level_per_eV_per_atom": 0.52, "mean_states_per_eV_per_atom_in_ranges_from_the_fermi_level": {"−1.5 to 0 eV": 0.5, "−0.3 to 0 eV": 0.34, "0 to 0.3 eV": 0.51, "0 to 1.5 eV": 0.69}, "shares_at_the_fermi_level_percent": {"Sc 3d": 84, "Ge 4p": 7, "C 2p": 1, "the rest": 7}, "states_at_the_fermi_level_per_eV_per_atom_of_its_element": {"Sc 3d": 0.74, "Ge 4s": 0.007, "Ge 4p": 0.1, "C 2p": 0.11}}, "ground_state": {"method": "r²SCAN", "program": "our DFT code", "energy_above_hull_meV_per_atom": 0, "magnetic_order": "none"}, "notes_on_the_results": {"notes": ["Part of Sc 3d lies far down, among the s bands, which pull its lower mark down to −6.1 eV, so that isn't given as a value.", "Within 1.5 eV of the Fermi level the density of states, per eV and atom and averaged over about 0.1 eV, is highest (0.97) at +0.60 eV. It stays above half of that from −0.08 to +1.38 eV. Within 1.5 eV of the Fermi level it is lowest (0.17) at −0.35 eV."]}, "run_times": {"this_property": ["Our DFT code, r²SCAN single point with density of states (17 atoms, 150 k-points, 1,100-point k-mesh for the density of states): 33 s on 16 vCPUs (AMD EPYC)."]}}